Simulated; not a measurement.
{"property": "nucleation of a metal on a surface: a small cluster, flat against heaped", "metal": "Ag", "atoms": 6, "substrate": "Ir(111)", "series": ["Ag clusters on Ir(111), by the number of atoms", "Clusters of 6 atoms on Ir(111), by the metal", "Clusters of 6 Ag atoms, by the substrate"], "slab": "The slab was cut from the bulk crystal, and its lowest 32 atoms are held. Its cell has 64 atoms.", "method": "Plane-wave PAW DFT, with a dipole correction, a 3×3 k-mesh and 0.15 eV of Gaussian smearing, from which the energies are extrapolated to none. r²SCAN+rVV10 (cutoff 570 eV) chose the structures. RPBE (420 eV) and PBEsol (420 eV) relaxed those again wherever they give a value, with no wider search. Each of these has its own lattice constant. In the DFT code each final energy had a search for lower electronic states with collinear spins, which doesn't try every magnetic order. There is no spin–orbit, zero-point or thermal term, and no vibrations were calculated. The free atom is in each method's lowest state, which needn't be the real atom's.", "search": "The learned potentials PET-MAD-S v1.6.0 and PET-OMat-S v1.0.0 (with D3) relaxed 200 random, grown and altered starts, and any that split or came within 4.3 Å of its periodic image was dropped. r²SCAN+rVV10 at 450 eV on a 2×2 k-mesh shifted off Γ began to relax 22 of their low structures, and went on with 7, of which 4 had the full settings. A potential also chose some of the relaxations' steps, but every structure here ends on DFT's own forces (at most 0.06 eV/Å, or 0.08 in the other relaxed methods).", "definitions": "A cluster is heaped if an atom sits on top of others, or stands over 1.2 Å above one and clearly further from the slab, so an upright one counts. Any other is called flat, and can be tilted, puckered or even three-dimensional. Either may be a saddle. One under which a bond of the slab has parted counts apart, as reacted. Reactions, alloying and defects weren't searched for. But for their difference, the energies are of the lower of flat and heaped, and a positive binding is a gain.", "known_errors": "This method missed our own marks against measurements. In r²SCAN+rVV10, dimers' binding on metals had a median error of 47% (0.09 eV; always guessing the measured median gives 34%), too strong in 6 of 14, with the right sign in 10 of 11 changes over 0.1 eV. Lone atoms' binding, nearly all on metals, had a median error of 26% (0.53 eV; always guessing the measured median gives 15%), too strong in 21 of 26, with the right sign in 48 of 62 changes over 0.1 eV. Whether the flat cluster of six is the lower gave the observed wetting in 50 of 59 pairs, and wrongly said 'wets' in 9 and 'does not wet' in 0, while guessing that metals alone are wetted gets 50. No nitride, silica or passivated face was among these. A search of twice the effort from another seed, on 25 random pairs of this sort, ended over 0.1 eV lower for 8 of 129 structures and as much higher for 1 (by at most 1.2 eV, or 11% of that one's binding against free atoms). It found 6 forms that the first hadn't, and missed 3. With a denser mesh (and a metal one layer thicker) or a wider sheet, the binding per atom of 12 clusters of four against free atoms moved by at most 0.09 eV (2%). Heaped less flat moved by at most 0.11 eV (10% of its mean size), but for one case whose new search missed the lowest heap, by 2.0 eV.", "energies_eV": {"heaped less flat, for the whole cluster (positive if flat is lower)": {"r²SCAN+rVV10": 0.57, "RPBE": 0.35, "PBEsol": 0.56}, "binding per atom, against lone adatoms": {"r²SCAN+rVV10": 0.18, "RPBE": 0.04, "PBEsol": 0.18}, "binding of the last atom, against a lone adatom": {"r²SCAN+rVV10": 0.27, "RPBE": 0.07, "PBEsol": 0.28}, "energy per atom over the bulk metal": {"r²SCAN+rVV10": 0.03, "RPBE": -0.07, "PBEsol": 0.04}, "binding per atom, against free atoms": {"r²SCAN+rVV10": 3.14, "RPBE": 2.09, "PBEsol": 3.05}, "binding against two clusters, of 4 and 2 atoms": {"r²SCAN+rVV10": 0.44, "RPBE": 0.14, "PBEsol": 0.45}, "binding against two clusters, of 3 and 3 atoms": {"r²SCAN+rVV10": 0.39, "RPBE": 0.09, "PBEsol": 0.4}}, "agreement_on_the_sign": {"heaped less flat, for the whole cluster (positive if flat is lower)": "all 3 methods agree", "binding per atom, against lone adatoms": "too close to tell, as a value is within 0.04 eV of zero"}, "structures_in_r²SCAN+rVV10": {"surface_cell_ang": [[10.84, 0.0], [5.42, 9.39]], "flat": {"shape": "planar", "raised_atoms": 0, "distances_between_neighbours_ang": [2.81, 2.81, 2.81, 2.81, 2.81, 2.81, 2.84, 2.84, 2.84], "each_atom's_nearest_in_the_slab_ang": ["Ir 2.72, Ir 2.79, Ir 2.79", "Ir 2.80, Ir 2.80, Ir 2.86", "Ir 2.80, Ir 2.80, Ir 2.86", "Ir 2.80, Ir 2.80, Ir 2.86", "Ir 2.72, Ir 2.79, Ir 2.79", "Ir 2.72, Ir 2.79, Ir 2.79"], "heights_over_the_clean_slab's_highest_atom_but_H_ang": [2.28, 2.35, 2.35, 2.35, 2.28, 2.28], "largest_move_of_a_slab_atom_but_H_ang": 0.05, "bader_charge_e": 0.64, "atoms'_Hirshfeld_moments_muB": [0.0, 0.0, 0.0, 0.0, 0.0, 0.0], "moment_of_the_cell_muB": 0.0, "work_function_eV": 4.14, "binding_within_the_cluster_lifted_off_and_frozen_eV": 9.1, "binding_of_that_frozen_cluster_to_the_slab_eV": 9.73, "distance_to_its_periodic_image_ang": 5.2, "atoms_from_its_middle_ang": ["Ag 2.81 -1.62 -0.03", "Ag 0.00 -1.64 0.03", "Ag 1.42 0.82 0.03", "Ag -1.42 0.82 0.03", "Ag -2.81 -1.62 -0.03", "Ag 0.00 3.24 -0.03"], "nearest_slab_atoms_ang": ["Ir 0.00 4.72 -2.32", "Ir 4.09 -2.36 -2.32", "Ir -4.09 -2.36 -2.32", "Ir 2.75 0.02 -2.29", "Ir -1.36 -2.39 -2.29", "Ir -1.39 2.37 -2.29", "Ir 1.39 2.37 -2.29", "Ir -2.75 0.02 -2.29", "Ir 1.36 -2.39 -2.29", "Ir 0.00 0.00 -2.31"]}, "heaped": {"shape": "three-dimensional", "raised_atoms": 1, "distances_between_neighbours_ang": [2.68, 2.74, 2.74, 2.81, 2.81, 2.82, 2.91, 2.91, 2.95, 2.95], "each_atom's_nearest_in_the_slab_ang": ["Ir 2.69, Ir 2.86, Ir 2.89", "Ir 2.72, Ir 2.78, Ir 2.84", "Ir 3.81", "Ir 2.73, Ir 2.81, Ir 2.81", "Ir 2.69, Ir 2.86, Ir 2.89", "Ir 2.72, Ir 2.79, Ir 2.84"], "heights_over_the_clean_slab's_highest_atom_but_H_ang": [2.33, 2.3, 3.69, 2.29, 2.33, 2.3], "largest_move_of_a_slab_atom_but_H_ang": 0.05, "bader_charge_e": 0.58, "atoms'_Hirshfeld_moments_muB": [0.0, 0.0, 0.0, 0.0, 0.0, 0.0], "moment_of_the_cell_muB": 0.0, "work_function_eV": 4.34, "binding_within_the_cluster_lifted_off_and_frozen_eV": 8.98, "binding_of_that_frozen_cluster_to_the_slab_eV": 9.28, "distance_to_its_periodic_image_ang": 5.9, "atoms_from_its_middle_ang": ["Ag 2.48 -0.72 -0.21", "Ag -1.41 1.88 -0.24", "Ag 0.00 -0.02 1.14", "Ag 0.00 -2.30 -0.25", "Ag -2.48 -0.72 -0.21", "Ag 1.41 1.88 -0.24"], "nearest_slab_atoms_ang": ["Ir 1.35 -1.42 -2.55", "Ir -1.35 -1.42 -2.55", "Ir 1.36 3.34 -2.53", "Ir -1.36 3.34 -2.53", "Ir 0.00 -3.79 -2.54", "Ir -2.74 0.96 -2.51", "Ir 2.74 0.96 -2.51", "Ir 0.00 0.96 -2.53", "Ir -4.08 -1.40 -2.51", "Ir 4.08 -1.40 -2.51"]}}, "lone_adatom": {"binding_against_the_free_atom_eV": {"r²SCAN+rVV10": 2.96, "RPBE": 2.04, "PBEsol": 2.86}, "in_r²SCAN+rVV10": {"each_atom's_nearest_in_the_slab_ang": ["Ir 2.72, Ir 2.72, Ir 2.72"], "heights_over_the_clean_slab's_highest_atom_but_H_ang": [2.21], "largest_move_of_a_slab_atom_but_H_ang": 0.03, "bader_charge_e": 0.25, "atoms'_Hirshfeld_moments_muB": [0.0], "moment_of_the_cell_muB": 0.0, "work_function_eV": 4.85}}, "free_atom's_unpaired_electrons": {"r²SCAN+rVV10": 1.0, "RPBE": 1.0, "PBEsol": 1.0}, "bulk_metal_cohesive_energy_eV": {"r²SCAN+rVV10": 3.17, "RPBE": 2.02, "PBEsol": 3.09}, "clean_slab_in_r²SCAN+rVV10": {"work_function_eV": 5.57}, "other_runs": "Those of the lone adatom, the clean slab and the other references are in this pair's record of two atoms, and each smaller cluster's in its own.", "run_times": ["search for a cluster's structures on the learned potential PET-MAD-S v1.6.0 (70 atoms): 289 s on 8 vCPUs (Intel Xeon).", "search for a cluster's structures on the learned potential PET-OMat-S v1.0.0 (70 atoms): 122 s on 8 vCPUs (Intel Xeon).", "r²SCAN+rVV10 points of a first look at a cluster (first steps chosen on PET-MAD-S v1.6.0, corrected to them), in the DFT code, 12 runs (70 atoms): 125 to 195 s each on 8 vCPUs (AMD EPYC 9755).", "r²SCAN+rVV10 points of a first look at a cluster (first steps chosen on PET-OMat-S v1.0.0, corrected to them), in the DFT code, 10 runs (70 atoms): 71 to 202 s each on 8 vCPUs (AMD EPYC, AMD EPYC 9755, Intel Xeon).", "r²SCAN+rVV10 points that relax a cluster, with the search for lower states (first steps chosen on PET-MAD-S v1.6.0, corrected to them), in the DFT code, 2 runs (70 atoms): 929 to 973 s each on 16 vCPUs (Intel Xeon).", "r²SCAN+rVV10 points that relax a cluster, with the search for lower states (first steps chosen on PET-OMat-S v1.0.0, corrected to them), in the DFT code, 2 runs (70 atoms): 619 to 1,605 s each on 16 vCPUs (AMD EPYC, Intel Xeon).", "RPBE points that relax a cluster, with the search for lower states (first steps chosen on PET-MAD-S v1.6.0, corrected to them), in the DFT code (70 atoms): 282 s on 16 vCPUs (AMD EPYC).", "PBEsol points that relax a cluster, with the search for lower states (first steps chosen on PET-MAD-S v1.6.0, corrected to them), in the DFT code (70 atoms): 375 s on 16 vCPUs (Intel Xeon 6975P-C).", "r²SCAN+rVV10 single points of a cluster lifted off its slab, with the search for lower states, in the DFT code, 2 runs (6 atoms): 75 to 101 s each on 8 vCPUs (AMD EPYC 9755).", "RPBE points that relax a cluster, with the search for lower states (first steps chosen on PET-OMat-S v1.0.0, corrected to them), in the DFT code (70 atoms): 531 s on 16 vCPUs (Intel Xeon).", "PBEsol points that relax a cluster, with the search for lower states (first steps chosen on PET-OMat-S v1.0.0, corrected to them), in the DFT code (70 atoms): 361 s on 16 vCPUs (Intel Xeon)."]}